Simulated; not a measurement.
{"series": "Adsorption of the compounds MF6 on hydroxylated bixbyite Y₂O₃(111), with 3.1 bridging OH per nm²", "what_changes": "the central atom M", "about": "These values are gathered from the members' own records, and the series may have further members that aren't given here. A pair of members is compared in the methods that have both. The methods disagree on it if two put it in opposite orders, each by more than any stated margin, and it's otherwise too close to tell if one is within that margin. Signs are counted likewise. A percentage is null where the mean size is within the margin. Agreement between methods doesn't show that they're right.", "quantities": [{"quantity": "adsorption energy, in eV", "methods_and_checks": ["Plane-wave PAW DFT, with one adsorbate in a periodic slab's cell. A learned potential proposed the poses, r²SCAN+rVV10 relaxed the best, and the other functionals took its lowest structure, which they relaxed again on metals and left as it was elsewhere, so another form may be lower in them. Each value is for the lowest structure found in which the adsorbate stays whole, counted from the clean slab and the free adsorbate, and is negative for binding. A member that reacted in every start, or in effect in its lowest structure, is missing. Reactions weren't searched for and no barrier was calculated, so a member with no remark on a lower product may be only metastable too. Members can also differ in their cell, as each one's coverage shows, and unlike surfaces in their slab's thickness and in how fully they're ended."], "members": [{"member": "SF6", "note": "0.5 per nm²; F bonded to the surface's Y at 2.85 Å; the search also met a lower product of a reaction, at -0.64 eV in r²SCAN+rVV10; its class is unchecked against measurements", "r²SCAN+rVV10": -0.46, "rev-vdW-DF2": -0.31, "RPBE-D3": -0.27, "HSE06-D3": -0.42, "ωB97M-V": -0.42}, {"member": "MoF6", "note": "0.5 per nm²; Mo bonded to the surface's O at 1.71 Å, with 2 Y–O and 1 O–H bonds of the slab opened, reaching below the outermost atoms; its class is unchecked against measurements", "r²SCAN+rVV10": -3.99, "rev-vdW-DF2": -3.4, "RPBE-D3": -3.16, "HSE06-D3": -4.03, "ωB97M-V": -4.12}, {"member": "WF6", "note": "0.5 per nm²; W bonded to the surface's O at 1.74 Å, with 2 Y–O and 1 O–H bonds of the slab opened; its class is unchecked against measurements", "r²SCAN+rVV10": -3.72, "rev-vdW-DF2": -3.15, "RPBE-D3": -2.71, "HSE06-D3": -3.76, "ωB97M-V": -3.8}], "agreement": {"margin": 0.05, "all methods": {"on_each_member's_sign": {"agree": 3, "disagree": 0}, "on_each_pair's_order": {"agree": 3, "disagree": 0}}, "rev-vdW-DF2 against r²SCAN+rVV10": {"on_each_member's_sign": {"agree": 3, "disagree": 0}, "on_each_pair's_order": {"agree": 3, "disagree": 0}, "mean_difference": 0.437, "mean_absolute_difference_as_percent_of_the_mean_size": 16.0, "mean_absolute_difference_in_changes_between_members_as_percent_of_their_mean_size": 12.5}, "RPBE-D3 against r²SCAN+rVV10": {"on_each_member's_sign": {"agree": 3, "disagree": 0}, "on_each_pair's_order": {"agree": 3, "disagree": 0}, "mean_difference": 0.677, "mean_absolute_difference_as_percent_of_the_mean_size": 24.8, "mean_absolute_difference_in_changes_between_members_as_percent_of_their_mean_size": 23.2}, "HSE06-D3 against r²SCAN+rVV10": {"on_each_member's_sign": {"agree": 3, "disagree": 0}, "on_each_pair's_order": {"agree": 3, "disagree": 0}, "mean_difference": -0.0133, "mean_absolute_difference_as_percent_of_the_mean_size": 1.5, "mean_absolute_difference_in_changes_between_members_as_percent_of_their_mean_size": 2.3}, "ωB97M-V against r²SCAN+rVV10": {"on_each_member's_sign": {"agree": 3, "disagree": 0}, "on_each_pair's_order": {"agree": 3, "disagree": 0}, "mean_difference": -0.0567, "mean_absolute_difference_as_percent_of_the_mean_size": 3.1, "mean_absolute_difference_in_changes_between_members_as_percent_of_their_mean_size": 4.8}}}]}